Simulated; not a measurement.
{"reaction": "Ta((CH3)3CN)(N(CH3)2)3 + HI → Ta((CH3)3CNH)(N(CH3)2)3I", "what": "Addition in the gas: the H–I bond of HI adds across Ta=(CH3)3CN, with I going to Ta.", "abbreviations": {"(CH3)3CN": "tert-butylimido, bound by N"}, "about": "One reaction of two uncharged molecules in the gas. The first is a precursor for atomic layer or chemical vapour deposition, a fragment of one or the product of its earlier exchanges, and the other a co-reactant, etchant, by-product or radical that it may meet. Such reactions run where doses overlap, and are only analogues of those on a surface. The reaction was listed by rule, so the same pair may react faster in another way, and its molecules may never have been made. Each is taken as a monomer, though some, such as BH3 and many of Al's, dimerise. Formulas show which atoms are joined, and no multiple bonds.", "method": {"program": "PySCF 2.15.1, in Gaussian basis sets with density fitting. Elements beyond Kr have scalar-relativistic core potentials, and lighter ones no relativity.", "search": "The learned potential OrbMol-v2 searched each molecule's shapes, conformers and spins. It sought the path from random guesses with the bonds half made, and by drawing the free molecules together, and followed each saddle down on both sides. Isomers of one complex are taken to interconvert freely.", "structures": "The lowest few forms of each molecule and the lowest path's saddles were relaxed in ωB97X-D3(BJ), in def2-TZVP with def2-SVP on C and H. So were that path's intermediates, and the reactants' complex and the deepest one where the potential binds them by over 34 kJ/mol, in one whole spin. That functional also gave the harmonic vibrations (by finite differences), the dipoles, the Mayer bond orders and the Hirshfeld charges, whose free atoms are spherical, spin-restricted Hartree–Fock ones.", "energies": "Single points on those structures in def2-TZVPD, with no counterpoise correction. ωB97M-V is the main method, and each molecule has the spin that is lowest in it. Open shells are unrestricted, and so is a singlet saddle, pair's complex or molecule with a partly filled d shell, where ωB97X-D3(BJ) finds that lower. Those states were tested for stability only in that functional, from which the others start. The d⁰ molecules of Cr, Ru and Os were tested too, unless a doubt says otherwise, but are taken as open shells only where all four functionals prefer that by 8 kJ/mol or more, since exact exchange favours it. Other singlet molecules are restricted and untested. r²SCAN has no exact exchange, and usually puts barriers too low. Spin–orbit coupling is left out, but for the levels of free O, OH and halogen atoms, which are from separate first-order PBE0 runs in our DFT code.", "thermal_terms": "Ideal gases at 1 bar, of rigid rotors with unscaled harmonic vibrations, each in one conformer. The entropy of modes under about 100 cm⁻¹ is damped by Grimme's formula. All the methods share these terms.", "rates": "Transition-state theory from the free reactants over each saddle, with Eckart's tunnelling. That is in series with their meeting, as hard spheres 5 Å across, and with the products' parting, by detailed balance with such a meeting (or for a single product, with its falling apart at kT/h). They're forward rates, in the limit of high pressure, with any complex in a steady state. An error of 10 kJ/mol changes one eightfold at 300 °C. The shared entropies' error can be tenfold too, and isn't in the spread."}, "known_errors": ["Against measurements on small molecules, ωB97M-V missed three of our five marks. Its reaction enthalpies are off by 7 kJ/mol on average (8%) in 27 cases with no transition metal, which passed, and by 20 (24%) in 14 with one, which missed. Its 16 rates of abstraction are off threefold on average, which passed. Its 12 other rates are off twentyfold, and their changes between like cases by 106%, which missed. The worst are its only two of transition metals: Ti(NMe2)4 with NH3 is ten million times too slow, for no known reason, and Fe(CO)4 with H2, which changes spin, 20,000 times too fast. Its 20 activation energies are off by 7 kJ/mol (42%), which missed. In that order CCSD(T), which lacks that Ti case, is off by 6%, 16%, elevenfold, eightfold and 21%. Four more cases have no calculated rate. Nearly all the rates are of silanes and germanes, and none is of Mo, W, Ru, Rh or Ir, nor of an exchange between centres, a silylation, an addition to an oxo or a transfer of O.", "In 47 random cases with a rate, most of them small, a separate search from other random starts gave one over ten times higher in 1 (2%), by 300,000 times, and over ten times lower in 2.", "DFT refines only the potential's lowest saddle for a stage, unless that fails. "], "molecules": {"Ta((CH3)3CN)(N(CH3)2)3": {"spin": "singlet", "charges_e": ["Ta +0.67"], "dipole_D": 1.52, "symmetry_number": 3}, "HI": {"spin": "singlet", "reacting_bonds": ["H–I 1.61 Å, order 0.99"], "dipole_D": 0.51, "symmetry_number": 1}, "Ta((CH3)3CNH)(N(CH3)2)3I": {"spin": "singlet", "reacting_bonds": ["Ta–I 2.85 Å, order 0.84", "H–N 1.01 Å, order 0.90"], "charges_e": ["Ta +0.68"], "dipole_D": 5.44, "symmetry_number": 1}}, "the_parted_bond_in_the_product": "H–I 2.80 Å, order 0.00", "reaction_enthalpy_at_298_K_kJ_mol": {"ωB97M-V": -145.3, "PW6B95-D3(BJ)": -143.9, "PBE0-D3(BJ)": -148.4, "r²SCAN-D4": -145.2, "range": "4.5 kJ/mol, 3% of their mean size", "signs": "agree"}, "of_which_zero_point_kJ_mol": 22.0, "reaction_entropy_at_298_K_J_mol_K": -154.2, "ωB97M-V_reaction_free_energy_at_1_bar_kJ_mol": {"100 °C": -87.6, "200 °C": -72.1, "300 °C": -56.7, "400 °C": -41.3}, "paths": [{"whole_spin": "singlet", "tries": 88, "path": "The lowest found. A lower one may exist.", "stages": [{"no_barrier": "On the potential the free reactants can fall together into the product with no barrier. ωB97X-D3(BJ) single points at 19 places on that approach, from +10 to -188 kJ/mol over those molecules in their lowest spins, show none over 4 kJ/mol, though one between two of them wouldn't show, and that functional and basis tend to bind more than ωB97M-V does."}]}], "rates": {"no_saddle": "The methods enter only by the reaction's free energy, so their agreement says nothing of the rate's error.", "°C": [100, 200, 300, 400], "log10_rate_constant_cm3_per_molecule_and_s": {"hard spheres": [-9.6, -9.6, -9.6, -9.5]}, "ωB97M-V_log10_chance_per_collision": [0.0, 0.0, 0.0, 0.0], "ωB97M-V_limited_at_300_°C_by": "the reactants' meeting, so this is only a ceiling, and the need to line up can make the real rate far lower"}, "doubts": ["A single product has to lose its energy in collisions, so at a reactor's low pressure the rate can be far lower, or the product may fall apart in another way."], "run_times": ["search over shapes, conformers and spins, with the learned potential OrbMol-v2, 2 runs (42 to 44 atoms): 208 to 234 s each on 16 vCPUs (AMD EPYC, Intel Xeon).", "ωB97X-D3(BJ) relaxations and vibrations, and single points in four functionals, in PySCF, 2 runs (42 to 44 atoms): 6,239 to 12,208 s each on 32 vCPUs (AMD EPYC).", "search over shapes, conformers and spins, with the learned potential OrbMol-v2 (2 atoms): 7 s on 4 vCPUs (Intel Xeon).", "ωB97X-D3(BJ) relaxations and vibrations, and single points in four functionals, in PySCF (2 atoms): 11 s on 4 vCPUs (AMD EPYC).", "search for a reaction's path, with the learned potential OrbMol-v2 (44 atoms): 4,827 s on 16 vCPUs (AMD EPYC).", "ωB97X-D3(BJ) single points along a path, in PySCF (44 atoms): 1,160 s on 32 vCPUs (AMD EPYC)."]}